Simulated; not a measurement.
{"property": "energy of a planar fault", "host": "ZnS", "host_structure": "zinc-blende", "fault": "antiphase boundary on (1 1 0)", "condition": "2×10²⁰ free electrons per cm³", "series": ["The antiphase boundary on (1 1 0) in zinc-blende ZnS, by free carriers"], "definition": "The energy is the excess over the perfect crystal, for each unit of the fault's area. The two elements change places across the boundary, so that as built like atoms bond, as many of each. As it relaxed, its two sides moved 0.8 Å sideways from the ideal structure's. The carriers have a uniform background of opposite charge in place of dopants, in the neutral crystal's lattice. The smearing weakens their binding, and a deep level can draw only on the carriers of this short cell.", "method": "r²SCAN, with plane waves and PAW, in a periodic cell of 64 atoms with no vacuum, and two boundaries in its 61 Å. Its structure was searched for in the unstrained neutral crystal. The learned potential PET-MAD relaxed 4 shaken starts. None of those settled as this fault. r²SCAN relaxed the ideal structure and a shake of the best, with the atoms and the cell's third vector free. No atom was added or removed. The best was then shaken and relaxed again with the free carriers, so a quite different form that this favours would be missed. The plane waves faded out smoothly about a cutoff of 360 eV, with Gaussian smearing of 0.1 eV, and energies are taken to zero width. It was relaxed on 13×10×1 k-points, and its energy is on 27×19×2. The DFT code's search for lower electronic states ran on each final structure, and included magnetic ones. HSE06, PBEsol and LDA repeated it as single points on r²SCAN's structures, at 300, 300 and 300 eV. The structures were scaled by 0.994 for PBEsol and 0.983 for LDA, which brings the pure host to that functional's own volume. HSE06 took the coarser mesh, and its energies add r²SCAN's change from that to the finer one. There is no spin–orbit coupling, and no vibration or temperature. Neighbours are listed out to 2.85 Å, or to 1.22 times the nearest one's distance if that is more.", "known_errors": "Boundaries of this sort haven't been checked against measurements. Cells half as long again moved 14 faults' energies by 1.2 mJ/m² (0.5%) on average, and at most by 9 (2.5%). A search with about three times the starts changed none of 19 boundaries drawn at random. The effect of strain or of carriers hasn't been checked against measurements.", "doubts": ["Some of these results are doubtful; see the notes after them."], "fault_energy_mJ_per_m2": {"r2SCAN": 2472, "HSE06": 2521, "PBEsol": 2267, "LDA": 2325}, "agreement": "The methods agree on the sign. They span 254, or 11% of their mean size.", "at_the_fault_r2SCAN": {"energy_for_each_cell_of_the_plane_meV": 3169.7, "area_of_that_cell_ang2": 20.55, "on_the_coarser_mesh_mJ_per_m2": 2472, "expansion_along_the_normal_ang": 0.126, "nearest_inequivalent_atoms": [{"element": "Zn", "height_ang": -4.87, "neighbours_ang": "1 S at 2.304, 3 S at 2.332", "bader_charge_e": 0.96}, {"element": "S", "height_ang": -4.8, "neighbours_ang": "3 Zn at 2.333, 1 Zn at 2.370", "bader_charge_e": -0.97}, {"element": "S", "height_ang": -3.01, "neighbours_ang": "1 Zn at 2.304, 2 Zn at 2.317, 1 Zn at 2.363", "bader_charge_e": -0.97}, {"element": "Zn", "height_ang": -2.87, "neighbours_ang": "2 S at 2.317, 1 S at 2.370, 1 S at 2.410", "bader_charge_e": 0.96}, {"element": "S", "height_ang": -1.0, "neighbours_ang": "1 S at 2.160, 1 Zn at 2.410, 2 Zn at 2.454", "bader_charge_e": -0.55}, {"element": "Zn", "height_ang": -0.87, "neighbours_ang": "1 Zn at 2.312, 1 S at 2.363, 2 S at 2.454", "bader_charge_e": 0.53}]}, "perfect_crystal_r2SCAN": {"space_group": "F-43m (216)", "unstrained_cell_to_which_the_indices_refer": {"a_ang": 5.39, "b_ang": 5.39, "c_ang": 5.39, "alpha": 90.0, "beta": 90.0, "gamma": 90.0}, "bulk_modulus_at_fixed_shape_and_sites_GPa": 79, "unstrained_gap_eV": 2.71, "atoms": [{"element": "Zn", "neighbours_ang": "4 S at 2.334", "bader_charge_e": 0.96}, {"element": "S", "neighbours_ang": "4 Zn at 2.334", "bader_charge_e": -0.97}]}, "structure_r2SCAN": {"space_group": "Pnnm (58)", "cell_ang": [[3.812, 0.0, 0.0], [0.0, 5.39, 0.0], [0.0, 0.0, 61.237]], "atoms_ang": ["Zn 1.905 3.114 0.833", "S -0.001 4.462 0.825", "Zn -0.001 0.420 2.730", "S 1.905 1.767 2.735", "Zn 1.905 3.113 4.649", "S -0.001 4.460 4.627", "Zn -0.001 0.419 6.532", "S 1.905 1.767 6.549", "Zn 1.905 3.110 8.477", "S -0.001 4.456 8.419", "Zn -0.001 0.424 10.316", "S 1.905 1.766 10.386", "Zn 1.905 3.147 12.312", "S -0.001 4.458 12.179", "Zn -0.001 0.085 14.312", "S 1.905 1.626 14.181", "S 1.905 2.420 16.190", "Zn -0.001 3.961 16.060", "S -0.001 -0.412 18.192", "Zn 1.905 0.898 18.059", "S 1.905 2.279 19.985", "Zn -0.001 3.622 20.055", "S -0.001 -0.411 21.952", "Zn 1.905 0.935 21.894", "S 1.905 2.279 23.822", "Zn -0.001 3.626 23.839", "S -0.001 -0.414 25.744", "Zn 1.905 0.933 25.722", "S 1.905 2.279 27.636", "Zn -0.001 3.626 27.641", "S -0.001 -0.416 29.546", "Zn 1.905 0.931 29.538", "S 1.905 2.279 31.443", "Zn -0.001 3.626 31.451", "S -0.001 -0.417 33.353", "Zn 1.905 0.931 33.348", "S 1.905 2.281 35.245", "Zn -0.001 3.628 35.267", "S -0.001 -0.417 37.168", "Zn 1.905 0.931 37.151", "S 1.905 2.285 39.037", "Zn -0.001 3.630 39.096", "S -0.001 -0.416 41.004", "Zn 1.905 0.927 40.935", "S 1.905 2.283 42.797", "Zn -0.001 3.593 42.930", "S -0.001 -0.275 44.800", "Zn 1.905 1.266 44.930", "Zn 1.905 2.780 46.678", "S -0.001 4.321 46.808", "Zn -0.001 0.452 48.678", "S 1.905 1.763 48.811", "Zn 1.905 3.119 50.673", "S -0.001 4.461 50.604", "Zn -0.001 0.415 52.512", "S 1.905 1.761 52.571", "Zn 1.905 3.114 54.457", "S -0.001 4.462 54.440", "Zn -0.001 0.417 56.341", "S 1.905 1.765 56.363", "Zn 1.905 3.115 58.260", "S -0.001 4.462 58.255", "Zn -0.001 0.419 60.157", "S 1.905 1.767 60.165"]}, "notes_on_the_results": {"doubts": ["In HSE06 the DFT code warned of excitonic_instability. That is a numerical caution on a cell with little or no gap, and not a finding.", "This boundary is only metastable. "]}, "run_times": ["r²SCAN relaxation of the perfect crystal, in the DFT code (2 atoms): 7 s on 8 vCPUs (AMD EPYC).", "a search of a boundary's structures on the learned potential PET-MAD (64 atoms): 38 s on 16 vCPUs (AMD EPYC).", "r²SCAN relaxation of a fault, with single points of it and of the perfect crystal, in the DFT code (64 atoms): 971 s on 16 vCPUs (AMD EPYC 9755).", "r²SCAN relaxation of a fault under its strain or carriers, with single points of it and of the perfect crystal, in the DFT code, in which at least one calculation stopped for want of memory (64 atoms): 1,799 s on 16 vCPUs (AMD EPYC).", "HSE06 single points on r²SCAN's structures, in the DFT code (64 atoms): 1,325 s on 32 vCPUs (Intel Xeon).", "PBEsol search for the perfect crystal's volume, in the DFT code (2 atoms): 4 s on 8 vCPUs (AMD EPYC).", "PBEsol single points on r²SCAN's structures, in the DFT code (64 atoms): 663 s on 32 vCPUs (AMD EPYC).", "LDA search for the perfect crystal's volume, in the DFT code (2 atoms): 4 s on 8 vCPUs (AMD EPYC).", "LDA single points on r²SCAN's structures, in the DFT code (64 atoms): 410 s on 32 vCPUs (AMD EPYC)."]}